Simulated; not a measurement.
{"subject": "A step of wet etching: the Zr–N bond of Zr(NH₂)₃–NHZr(NH₂)₃, attacked in water by F⁻, with 3 further water molecules", "context": "The cluster is a free molecule that stands for one site of a nitrogen-rich nitride of Zr, with no lattice to hold it. A metal starts with at most four neighbours here, fewer than it has in many solids, and so may react far more easily than its film. Its levels include its uptake of water, which is taken to be fast, so they aren't like for like with a nonmetal's. It can take up only the case's own few waters, which it shares with any second metal, so it may still have too few. The etchant is met in ammonium fluoride and buffered HF. Clusters and etchants are crossed systematically, so this needn't be a workable etch, and one step's rate isn't a film's etch rate.", "cluster_smiles": "[NH2][Zr]([NH2])([NH2])[NH:2][Zr:1]([NH2])([NH2])[NH2]", "etchant_smiles": "[F-:3]", "numbered_atoms": "1 is the centre, 2 leaves it, and 3 or an atom like it attacks. Protons on N, O, S and halogens are free to move, so the names are of the starting forms.", "total_charge": -1, "method": {"search": "A learned potential (OrbMol-v2), with a correction for the solvent that we fitted to DFT, searched at random for the complexes, intermediates and saddles, with protons passing directly or by way of the other molecules. It kept only paths on which the named etchant breaks the named bond, though a water may bind the centre too, and which leave the cluster's other bonds whole. So an attack by another of the molecules, on another bond or on a capping group may be faster.", "structures_and_vibrations": "B3LYP-D4 in PySCF, in a C-PCM continuum of water with SMD's radii (but at least 2 Å for metals), then converged the lowest candidates, followed each saddle downhill to both its ends by relaxations in short steps, and gave the vibrations, by differences of its forces. Its basis is def2-SVP on H to F, and def2-TZVP on heavier atoms without the main groups' f functions, with diffuse functions on N, chalcogens and halogens. Every structure, vibration and energy here is from DFT or beyond. "}, "no_result": "No relaxation of [NH2][Zr]([NH2])([NH2])[NH][Zr]([NH2])([NH2])[NH2] converged with its bonds intact.", "run_times": ["search by a learned potential (OrbMol-v2) plus a model of solvation (32 atoms): 918 s on 32 vCPUs (AMD EPYC).", "search by a learned potential (OrbMol-v2) plus a model of solvation, 4 runs (10 to 22 atoms): 34 to 353 s each on 16 vCPUs (AMD EPYC, Intel Xeon).", "relaxation of the lowest candidates by B3LYP-D4 in C-PCM water, in PySCF, 2 runs (22 atoms): 437 to 2,245 s each on 8 vCPUs (AMD EPYC).", "relaxation of the lowest candidates by B3LYP-D4 in C-PCM water, in PySCF, 3 runs (2 to 13 atoms): 12 to 162 s each on 4 vCPUs (AMD EPYC, Intel Xeon).", "vibrations by B3LYP-D4 in C-PCM water, in PySCF, 3 runs (2 to 13 atoms): 7 to 360 s each on 4 vCPUs (AMD EPYC, Intel Xeon).", "search by a learned potential (OrbMol-v2) plus a model of solvation (2 atoms): 11 s on 4 vCPUs (AMD EPYC)."]}